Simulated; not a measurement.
{"subject": "Diffusion of N as an interstitial along the coincidence interface of tetragonal MoSi2(110) with Ti-terminated TiN(111)", "series": ["Interstitials diffusing along the coincidence interface of tetragonal MoSi2(110) with Ti-terminated TiN(111), in which the moving element changes", "Diffusion of N as an interstitial along interfaces of MoSi2 (C11b), in which the liner or cap changes"], "method": "Plane-wave PAW r²SCAN, at a cutoff of 510 eV, with no spin–orbit coupling, zero-point energy, tunnelling or entropy. The periodic cell has 135 sites and one defect, 9.0 Å from its images. Its size is fixed, as are the atoms at its second interface, 13.6 Å away through the MoSi2 and 9.6 Å on the other side. The perfect crystal's cell has 81 sites, and meshes that are about as dense. The perfect crystal's lowest form was also relaxed in r²SCAN in a cell of 432 sites. That changes its lowest energy by -0.02 eV in r²SCAN, -0.02 eV in PBEsol and -0.03 eV in RPBE, and the segregation energies count from there. The perfect crystal's barriers are still the smaller cell's. A learned potential proposed the defect's forms and the hops between them, some of several atoms at once, from 4.5 Å into the MoSi2, where heights are negative, to 1.0 Å beyond the interface. The guest wasn't tried on the sites of the TiN or inside that, where it may lie lower. An optimiser of ours then relaxed on r²SCAN's forces the forms that might be lowest, and the forms and saddles of the lowest routes, aiming at 0.03 eV/Å, on 6 k-points and with a Gaussian smearing of 0.25 eV. Those runs had no spin. Hops in which atoms pass from site to site in a ring round the cell, or that take an antisite about half its width from the rest of the defect, were left out. Each relaxed hop was traced from end to end, in steps that move no atom by more than about 1 Å, so a short one may have no points but its ends and its top. No frequencies were calculated. Each energy is a single point on 35 k-points, with a search for lower electronic states, extrapolated from a smearing of 0.15 eV. There the program solves a few k-points and interpolates to the rest, and the search's trials take a coarser mesh. The other methods are such single points on r²SCAN's deciding structures, on 35 k-points, scaled to their own volume of MoSi2: PBEsol (480 eV, lengths × 0.9978) and RPBE (480 eV, lengths × 1.0101). Lengths, charges and moments are r²SCAN's. A route is a chain of hops that carries N on without end, at least partly along the named direction, and its migration barrier is its highest point over that defect's lowest form. Each migration barrier counts from the lowest state in its own cell, so where the interface binds the mover it can have a higher one than the crystal and still carry more.", "known_errors": "In random cases without a gap, a second search, twice as hard and on another potential, changed the easiest direction's value by 0.03 eV on average (2% of the mean value), and by over 0.1 eV in 4 of 32, and the other direction's by 0.02 eV on average (1% of the mean value), and by over 0.1 eV in 3 of 32. In tests, mostly of metals' grain boundaries, a new search in a cell of about twice the area changed the easiest direction's value by 0.15 eV on average (8% of the mean value), and by over 0.1 eV in 7 of 12, and the other direction's by 0.13 eV on average (6% of the mean value), and by over 0.1 eV in 3 of 11. One ordered boundary or interface at 0 K isn't a real one, which is more disordered and has many routes. In MoSi2 and WSi2 a defect's energy can converge slowly with the cell's size. So a weak binding's sign may differ at a lower coverage. ", "lab_check": "This sort missed its lab check, of activation energies along wires' interfaces. Differences between liners or caps were off by 0.39 eV, or 128% of their measured size. Real liners and caps are often amorphous, and ours are crystals.", "clean_interface": {"method": "r²SCAN", "surface_cells_of_wire_and_partner": [4, 9], "angle_between_their_shortest_lattice_vectors_deg": 0.1, "wire_strain_percent": 0, "partner_principal_strains_percent": [0.9, 0.6], "wire_thickness_A": 13.6, "partner_thickness_A": 9.6, "wire_atoms_in_a_full_layer": 12, "wire_atoms_added_at_the_interface": 0, "wires_outer_layers": [{"atoms": 12, "spacing_from_the_partners_first_layer_A": 2.34}], "pairs_across_the_interface": {"Mo-N": {"shortest_A": 3.6}, "Mo-Ti": {"shortest_A": 2.52, "within_3.77_A": {"pairs_per_nm2": 24.0, "mean_A": 3.26}}, "Si-N": {"shortest_A": 3.49}, "Si-Ti": {"shortest_A": 2.47, "within_3.25_A": {"pairs_per_nm2": 19.8, "mean_A": 2.66}}}, "work_of_separation_J_m2": 4.33, "work_of_parting_one_layer_within_the_wire_J_m2": 3.93, "found_by": "learned potentials' searches over translations and the number of the wire's formula units, with the lowest forms relaxed in r²SCAN. The orientation and termination were chosen, and the interface was kept sharp."}, "in_the_perfect_crystal": [{"defect": "N as an interstitial", "searched": {"PET-MAD": {"starts": 30, "forms": 3, "paths": 164}, "r²SCAN": {"forms": 2, "paths": 9, "further_tops_looked_at": 11}}, "forms": [{"form": "A", "N": {"neighbours_A": {"Si": [1.75, 1.76], "Mo": [2.05, 2.05]}, "next_atom_beyond_those_A": 2.48, "Voronoi_volume_A3": 8.5, "Bader_charge_e": -2.16}, "over_the_lowest_form_eV": {"r²SCAN": 0.0}}, {"form": "B", "N": {"neighbours_A": {"Si": [1.72, 1.72], "Mo": [1.97]}, "next_atom_beyond_those_A": 2.34, "Voronoi_volume_A3": 9.6, "Bader_charge_e": -2.12}, "over_the_lowest_form_eV": {"r²SCAN": 0.49}}], "main_hops": [{"hop": 1, "between_forms": ["B", "B"], "atoms_that_move_A": [["N", 0.82]], "N_at_the_top": {"neighbours_A": {"Si": [1.72, 1.72], "Mo": [2.03, 2.03]}, "next_atom_beyond_those_A": 2.87, "Voronoi_volume_A3": 9.4, "Bader_charge_e": -2.11}, "top_over_its_two_ends_eV": {"r²SCAN": [0.21, 0.21]}, "top_over_the_lowest_form_eV": {"r²SCAN": 0.7}}, {"hop": 2, "between_forms": ["A", "B"], "atoms_that_move_A": [["N", 1.56]], "N_at_the_top": {"neighbours_A": {"Si": [1.73, 1.89], "Mo": [1.97, 1.97]}, "next_atom_beyond_those_A": 2.48, "Voronoi_volume_A3": 9.0, "Bader_charge_e": -2.01}, "top_over_its_two_ends_eV": {"r²SCAN": [0.96, 0.47]}, "top_over_the_lowest_form_eV": {"r²SCAN": 0.96}}], "lowest_route_in_any_direction": {"hops_in_a_repeat": 3, "repeat_A": 3.2, "highest_hop": 2, "migration_barrier_eV": {"r²SCAN": 0.96, "PBEsol": 0.94, "RPBE": 0.87}}}], "at_the_interface": [{"defect": "N as an interstitial", "searched": {"PET-MAD": {"starts": 141, "forms": 48, "paths": 133}, "r²SCAN": {"forms": 5, "paths": 3, "further_tops_looked_at": 3}}, "forms": [{"form": "A", "N": {"height_A": 0.16, "neighbours_A": {"Si": [1.75], "Ti": [1.97, 2.05, 2.05], "Mo": [2.18]}, "next_atom_beyond_those_A": 2.71, "Voronoi_volume_A3": 9.1, "Bader_charge_e": -1.98}, "over_the_lowest_form_eV": {"r²SCAN": 0.0}}, {"form": "B", "N": {"height_A": 0.12, "neighbours_A": {"Si": [1.74], "Ti": [1.96, 2.06, 2.07], "Mo": [2.18]}, "next_atom_beyond_those_A": 2.41, "Voronoi_volume_A3": 8.9, "Bader_charge_e": -1.97}, "over_the_lowest_form_eV": {"r²SCAN": 0.35}}, {"form": "C", "N": {"height_A": 0.22, "neighbours_A": {"Si": [1.75], "Ti": [1.95, 2.03, 2.03], "Mo": [2.17]}, "next_atom_beyond_those_A": 2.75, "Voronoi_volume_A3": 9.0, "Bader_charge_e": -1.97}, "over_the_lowest_form_eV": {"r²SCAN": 0.46}}, {"form": "D", "N": {"height_A": 0.2, "neighbours_A": {"Ti": [1.93, 2.02, 2.02], "Si": [1.99], "Mo": [2.0], "N": [2.32]}, "next_atom_beyond_those_A": 2.73, "Voronoi_volume_A3": 8.9, "Bader_charge_e": -1.74}, "over_the_lowest_form_eV": {"r²SCAN": 0.92}}, {"form": "E", "N": {"height_A": 0.04, "neighbours_A": {"Si": [1.76], "Ti": [1.92, 2.12, 2.19], "Mo": [2.22]}, "next_atom_beyond_those_A": 2.45, "Voronoi_volume_A3": 9.4, "Bader_charge_e": -1.95}, "over_the_lowest_form_eV": {"r²SCAN": 0.95}}], "main_hops": [{"hop": 1, "between_forms": ["C", "B"], "atoms_that_move_A": [["N", 1.62]], "N_at_the_top": {"height_A": -0.06, "neighbours_A": {"Si": [1.91, 1.92], "Ti": [1.99, 2.02], "Mo": [2.07]}, "next_atom_beyond_those_A": 2.65, "Voronoi_volume_A3": 9.2, "Bader_charge_e": -2.07}, "top_over_its_two_ends_eV": {"r²SCAN": [0.67, 0.79]}, "top_over_the_lowest_form_eV": {"r²SCAN": 1.13}}, {"hop": 2, "between_forms": ["E", "D"], "atoms_that_move_A": [["N", 1.48]], "N_at_the_top": {"height_A": -0.04, "neighbours_A": {"Si": [1.89, 2.11], "Ti": [1.99, 2.02], "Mo": [2.05]}, "next_atom_beyond_those_A": 2.54, "Voronoi_volume_A3": 9.2, "Bader_charge_e": -1.94}, "top_over_its_two_ends_eV": {"r²SCAN": [0.66, 0.68]}, "top_over_the_lowest_form_eV": {"r²SCAN": 1.61}}, {"hop": 3, "between_forms": ["E", "B"], "atoms_that_move_A": [["N", 1.78]], "N_at_the_top": {"height_A": 0.16, "neighbours_A": {"Si": [1.69], "Ti": [1.87, 2.01]}, "next_atom_beyond_those_A": 2.44, "Voronoi_volume_A3": 10.2, "Bader_charge_e": -1.86}, "top_over_its_two_ends_eV": {"r²SCAN": [1.01, 1.61]}, "top_over_the_lowest_form_eV": {"r²SCAN": 1.96}}], "lowest_route_along_[-111]": {"hops_in_a_repeat": 6, "repeat_A": {"[-111]": 4.54, "the normal to [-111]": 7.84}, "highest_hop": 3, "migration_barrier_eV": {"r²SCAN": 1.96, "PBEsol": 1.93, "RPBE": 1.77}}, "lowest_route_along_the_normal_to_[-111]": {"hops_in_a_repeat": 6, "repeat_A": {"[-111]": 4.54, "the normal to [-111]": 7.84}, "highest_hop": 3, "migration_barrier_eV": {"r²SCAN": 1.96, "PBEsol": 1.93, "RPBE": 1.77}}}], "result": {"in the perfect crystal": {"migration_barrier_eV": {"r²SCAN": 0.96, "PBEsol": 0.94, "RPBE": 0.87}}, "along [-111]": {"migration_barrier_eV": {"r²SCAN": 1.96, "PBEsol": 1.93, "RPBE": 1.77}}, "along the normal to [-111]": {"migration_barrier_eV": {"r²SCAN": 1.96, "PBEsol": 1.93, "RPBE": 1.77}}, "segregation_energy_eV_negative_if_bound": {"r²SCAN": -3.81, "PBEsol": -3.49, "RPBE": -3.35}, "easiest_top_over_the_lowest_state_in_the_perfect_crystal_eV": {"r²SCAN": -1.85, "PBEsol": -1.56, "RPBE": -1.58}, "easiest_direction_less_the_perfect_crystal_eV": {"r²SCAN": 1.0, "PBEsol": 0.99, "RPBE": 0.9}, "agreement": "The methods agree on the sign. In r²SCAN, PBEsol and RPBE the migration barrier is higher along the interface. They span 0.10 eV, or 10% of the largest.", "with_the_segregation_energy_counted": {"about": "That difference plus the segregation energy is the change in the activation energy of the flux that this defect carries, while it's dilute and in equilibrium with the perfect crystal. A strongly bound one soon fills its sites, and then gains less. Another defect may carry more.", "easiest_direction_less_the_perfect_crystal_eV": {"r²SCAN": -2.81, "PBEsol": -2.5, "RPBE": -2.45}, "agreement": "The methods agree on the sign. In r²SCAN, PBEsol and RPBE that flux has a lower activation energy along the interface. They span 0.36 eV, or 13% of the largest."}, "log10_rates": {"about": "The common logarithm of (kT/h) exp(−E/kT), per second, with that migration barrier as E. The prefactor is assumed, and entropies and correlation are left out, so it may be off by a few powers of ten. It's for a defect that is already there.", "at_100_C": {"easiest direction": {"r²SCAN": -13.6, "PBEsol": -13.2, "RPBE": -11.0, "spread": 2.6}, "perfect crystal": {"r²SCAN": -0.1, "PBEsol": 0.2, "RPBE": 1.1, "spread": 1.2}}, "at_400_C": {"easiest direction": {"r²SCAN": -1.5, "PBEsol": -1.3, "RPBE": -0.1, "spread": 1.4}, "perfect crystal": {"r²SCAN": 6.0, "PBEsol": 6.1, "RPBE": 6.6, "spread": 0.6}}}}, "structures": {"of": "N as an interstitial, at the interface, relaxed in r²SCAN", "cell_A": [[9.0347, 0.0, 0.0], [4.4959, 7.8367, 0.0], [1.122, 0.6498, 23.1592]], "interface_at_z_A": 11.58, "symbols": "Mo Si Si Mo Si Si Mo Si Si Mo Si Si N N N N N N N N N Ti Ti Ti Ti Ti Ti Ti Ti Ti Mo Si Si Mo Si Si Mo Si Si Mo Si Si Mo Si Si Mo Si Si Mo Si Si Mo Si Si Mo Si Si Mo Si Si Mo Si Si Mo Si Si Mo Si Si Mo Si Si Mo Si Si Mo Si Si Mo Si Si Mo Si Si Mo Si Si Mo Si Si Ti Ti Ti Ti Ti Ti Ti Ti Ti N N N N N N N N N Ti Ti Ti Ti Ti Ti Ti Ti Ti N N N N N N N N N Ti Ti Ti Ti Ti Ti Ti Ti Ti N", "lowest_form_A": [[6.08, 7.78, 22.3], [3.79, 1.31, 22.15], [10.63, 2.57, 22.5], [10.6, 7.78, 22.23], [8.43, 1.29, 22.16], [6.06, 2.59, 22.18], [3.84, 3.87, 22.32], [6.07, 5.16, 22.48], [12.87, 6.44, 22.18], [8.34, 3.87, 22.3], [10.64, 5.1, 22.15], [8.3, 6.46, 22.19], [10.6, 6.02, 18.74], [7.62, 0.83, 18.73], [9.1, 3.43, 18.81], [4.58, 6.04, 18.8], [1.58, 0.82, 18.81], [3.08, 3.43, 18.8], [7.6, 6.05, 18.8], [4.58, 0.82, 18.74], [6.09, 3.43, 18.8], [9.11, 5.2, 19.95], [10.59, 7.78, 19.71], [7.58, 2.53, 19.94], [12.1, 5.19, 19.9], [13.57, 7.78, 19.94], [10.6, 2.55, 20.03], [6.1, 5.18, 20.01], [7.62, 7.78, 19.95], [4.6, 2.54, 19.9], [6.11, 5.19, 1.38], [8.36, 6.49, 1.29], [6.08, 7.79, 1.34], [10.6, 5.19, 1.34], [3.83, 6.49, 1.34], [10.59, 7.79, 1.29], [3.85, 1.26, 1.34], [6.1, 2.57, 1.34], [3.81, 3.86, 1.4], [8.34, 1.25, 1.38], [1.61, 2.58, 1.41], [8.35, 3.88, 1.34], [7.23, 3.23, 3.62], [9.49, 4.55, 3.61], [7.21, 5.84, 3.62], [2.71, 3.23, 3.62], [4.98, 4.55, 3.63], [11.72, 5.84, 3.6], [9.47, 7.15, 3.6], [7.23, 0.62, 3.62], [4.96, 1.91, 3.6], [4.96, 7.15, 3.62], [2.73, 0.62, 3.6], [9.47, 1.91, 3.62], [8.36, 1.28, 5.86], [10.63, 2.6, 5.87], [8.34, 3.89, 5.87], [3.84, 1.28, 5.87], [6.11, 2.6, 5.88], [3.84, 3.89, 5.87], [10.61, 5.2, 5.87], [12.88, 6.51, 5.89], [10.58, 7.8, 5.86], [6.1, 5.2, 5.88], [8.35, 6.51, 5.86], [6.07, 7.79, 5.88], [4.96, 7.16, 8.15], [2.72, 0.63, 8.14], [9.46, 1.92, 8.07], [9.46, 7.16, 8.12], [7.25, 0.64, 8.09], [4.95, 1.94, 8.11], [2.72, 3.25, 8.1], [4.98, 4.56, 8.21], [11.73, 5.86, 8.15], [7.23, 3.25, 8.14], [9.48, 4.56, 8.14], [7.21, 5.86, 8.19], [6.1, 5.26, 10.4], [8.38, 6.54, 10.48], [6.06, 7.87, 10.51], [10.61, 5.22, 10.35], [12.86, 6.55, 10.5], [10.62, 7.81, 10.2], [3.85, 1.29, 10.34], [6.12, 2.48, 10.34], [3.7, 3.84, 10.49], [8.36, 1.28, 10.33], [10.6, 2.56, 10.15], [8.48, 3.83, 10.49], [4.6, 2.58, 12.76], [6.09, 5.08, 12.97], [7.56, 7.74, 12.73], [7.58, 2.58, 12.76], [9.08, 5.18, 12.73], [10.58, 7.74, 12.68], [10.61, 2.56, 12.64], [12.12, 5.18, 12.74], [13.63, 7.75, 12.77], [6.09, 1.67, 13.88], [7.63, 4.28, 13.96], [9.08, 6.9, 13.89], [9.13, 1.68, 13.89], [10.6, 4.29, 13.87], [12.11, 6.9, 13.89], [3.06, 1.67, 13.88], [4.55, 4.28, 13.97], [6.08, 6.91, 13.94], [4.59, 0.8, 15.05], [6.09, 3.4, 15.17], [7.61, 6.05, 15.14], [7.6, 0.8, 15.06], [9.11, 3.41, 15.1], [10.6, 6.04, 15.04], [1.58, 0.8, 15.1], [3.07, 3.42, 15.1], [4.56, 6.05, 15.14], [10.59, 7.77, 16.3], [7.62, 2.55, 16.35], [9.11, 5.15, 16.34], [13.62, 7.79, 16.35], [10.61, 2.55, 16.35], [12.1, 5.15, 16.34], [7.58, 7.79, 16.35], [4.56, 2.55, 16.35], [6.09, 5.17, 16.38], [9.07, 6.9, 17.54], [6.1, 1.7, 17.54], [7.59, 4.3, 17.64], [12.12, 6.9, 17.54], [9.1, 1.68, 17.59], [10.61, 4.3, 17.58], [6.08, 6.9, 17.64], [3.08, 1.68, 17.58], [4.59, 4.3, 17.62], [6.09, 3.54, 11.74]], "top_of_the_easiest_route_A": [[6.08, 7.78, 22.3], [3.79, 1.31, 22.15], [10.63, 2.57, 22.5], [10.6, 7.78, 22.23], [8.43, 1.29, 22.16], [6.06, 2.59, 22.18], [3.84, 3.87, 22.32], [6.07, 5.16, 22.48], [12.87, 6.44, 22.18], [8.34, 3.87, 22.3], [10.64, 5.1, 22.15], [8.3, 6.46, 22.19], [10.6, 6.02, 18.74], [7.62, 0.83, 18.73], [9.1, 3.43, 18.81], [4.58, 6.04, 18.8], [1.58, 0.82, 18.81], [3.08, 3.43, 18.8], [7.6, 6.05, 18.8], [4.58, 0.82, 18.74], [6.09, 3.43, 18.8], [9.11, 5.2, 19.95], [10.59, 7.78, 19.71], [7.58, 2.53, 19.94], [12.1, 5.19, 19.9], [13.57, 7.78, 19.94], [10.6, 2.55, 20.03], [6.1, 5.18, 20.01], [7.62, 7.78, 19.95], [4.6, 2.54, 19.9], [6.13, 5.14, 1.37], [8.38, 6.44, 1.29], [6.1, 7.74, 1.33], [10.62, 5.14, 1.33], [3.85, 6.44, 1.34], [10.61, 7.74, 1.28], [3.86, 1.21, 1.33], [6.12, 2.52, 1.33], [3.84, 3.81, 1.4], [8.36, 1.2, 1.37], [1.63, 2.53, 1.41], [8.37, 3.83, 1.34], [7.26, 3.13, 3.61], [9.53, 4.45, 3.6], [7.25, 5.74, 3.61], [2.75, 3.13, 3.61], [5.02, 4.45, 3.62], [11.76, 5.74, 3.59], [9.51, 7.05, 3.59], [7.27, 0.52, 3.61], [5.0, 1.82, 3.59], [5.0, 7.05, 3.6], [2.77, 0.52, 3.59], [9.51, 1.82, 3.61], [8.42, 1.13, 5.85], [10.68, 2.45, 5.86], [8.4, 3.74, 5.87], [3.9, 1.14, 5.84], [6.17, 2.45, 5.87], [3.89, 3.75, 5.86], [10.66, 5.05, 5.85], [12.93, 6.36, 5.84], [10.64, 7.66, 5.85], [6.15, 5.06, 5.86], [8.42, 6.36, 5.84], [6.13, 7.65, 5.85], [5.03, 6.96, 8.11], [2.83, 0.48, 8.04], [9.54, 1.74, 8.09], [9.54, 6.97, 8.09], [7.33, 0.46, 8.09], [5.05, 1.76, 8.14], [2.79, 3.07, 8.09], [5.04, 4.35, 8.15], [11.8, 5.67, 8.12], [7.31, 3.04, 8.11], [9.56, 4.37, 8.14], [7.3, 5.63, 8.14], [6.19, 4.88, 10.34], [8.47, 6.35, 10.47], [6.36, 7.46, 10.12], [10.68, 5.03, 10.33], [12.95, 6.3, 10.47], [10.72, 7.6, 10.18], [3.94, 1.1, 10.31], [6.23, 2.31, 10.48], [3.84, 3.7, 10.46], [8.45, 1.06, 10.36], [10.7, 2.37, 10.18], [8.5, 3.64, 10.52], [4.63, 2.63, 12.71], [6.03, 5.42, 12.82], [7.58, 7.88, 12.82], [7.56, 2.64, 12.78], [9.04, 5.18, 12.74], [10.54, 7.86, 12.67], [10.6, 2.64, 12.68], [12.12, 5.19, 12.75], [13.51, 7.85, 12.93], [6.08, 1.76, 13.9], [7.55, 4.38, 13.91], [9.08, 6.94, 13.89], [9.1, 1.76, 13.92], [10.58, 4.34, 13.88], [12.02, 6.93, 13.91], [3.06, 1.76, 13.89], [4.58, 4.36, 13.91], [6.06, 7.0, 14.1], [4.59, 0.87, 15.06], [6.07, 3.49, 15.09], [7.6, 6.08, 15.15], [7.55, 0.88, 15.11], [9.08, 3.47, 15.11], [10.57, 6.07, 15.05], [1.56, 0.88, 15.17], [3.07, 3.46, 15.09], [4.53, 6.07, 15.16], [10.58, 7.8, 16.31], [7.59, 2.6, 16.34], [9.08, 5.18, 16.35], [13.6, 7.83, 16.37], [10.6, 2.6, 16.36], [12.09, 5.18, 16.35], [7.58, 7.83, 16.36], [4.57, 2.6, 16.34], [6.08, 5.2, 16.38], [9.07, 6.92, 17.55], [6.09, 1.72, 17.54], [7.58, 4.31, 17.63], [12.11, 6.92, 17.55], [9.1, 1.7, 17.61], [10.6, 4.32, 17.57], [6.07, 6.92, 17.64], [3.08, 1.7, 17.6], [4.59, 4.31, 17.62], [1.41, -0.22, 11.74]]}, "run_times": ["search for forms and paths on the learned potential PET-MAD (136 atoms): 1,734 s on 16 vCPUs (AMD EPYC).", "r²SCAN relaxations of forms, paths and saddles in the DFT code, 26 runs (82 to 136 atoms): 27 to 2,467 s each on 8 vCPUs (AMD EPYC, Intel Xeon).", "search for forms and paths on the learned potential PET-MAD, 17 runs (82 to 136 atoms): 4 to 1,228 s each on 8 vCPUs (AMD EPYC, Intel Xeon).", "r²SCAN single point, with a search for lower electronic states, in the DFT code, 10 runs (136 to 433 atoms): 34 to 118 s each on one H100.", "PBEsol stresses of the perfect crystal, for its lattice, in the DFT code (3 atoms): 20 s on 16 vCPUs (AMD EPYC).", "PBEsol single point, with a search for lower electronic states, in the DFT code, 4 runs (136 to 433 atoms): 21 to 38 s each on one H100.", "RPBE stresses of the perfect crystal, for its lattice, in the DFT code (3 atoms): 19 s on 16 vCPUs (AMD EPYC).", "RPBE single point, with a search for lower electronic states, in the DFT code, 4 runs (136 to 433 atoms): 21 to 40 s each on one H100.", "r²SCAN single point, with a search for lower electronic states, in the DFT code (135 atoms): 41 s on one H200.", "PBEsol single point, with a search for lower electronic states, in the DFT code (135 atoms): 19 s on one H200.", "RPBE single point, with a search for lower electronic states, in the DFT code (135 atoms): 23 s on one H200.", "r²SCAN single point, with a search for lower electronic states, in the DFT code, 6 runs (81 to 82 atoms): 309 to 821 s each on 8 vCPUs (AMD EPYC, Intel Xeon).", "PBEsol single point, with a search for lower electronic states, in the DFT code, 4 runs (81 to 82 atoms): 153 to 336 s each on 8 vCPUs (AMD EPYC, Intel Xeon).", "RPBE single point, with a search for lower electronic states, in the DFT code, 4 runs (81 to 82 atoms): 123 to 181 s each on 8 vCPUs (AMD EPYC).", "r²SCAN relaxation (82 atoms): 100 s on 8 vCPUs (AMD EPYC).", "rev-vdW-DF2 stresses of the perfect crystal, for its lattice, in the DFT code (3 atoms): 36 s on 16 vCPUs (Intel Xeon).", "rev-vdW-DF2 single point, with a search for lower electronic states, in the DFT code, 2 runs (81 to 82 atoms): 142 to 218 s each on 8 vCPUs (AMD EPYC, Intel Xeon).", "r²SCAN relaxation (433 atoms): 20 s on one H100.", "rev-vdW-DF2 single point, with a search for lower electronic states, in the DFT code, 2 runs (432 to 433 atoms): 28 to 55 s each on one H100."]}